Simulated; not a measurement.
{"property": "wetting of a surface by a metal: the energies of its first pseudomorphic layers", "metal": "Nb", "substrate": "bare θ-TaN(0001), ending in Ta", "series": ["Whole layers on bare θ-TaN(0001), ending in Ta, by the metal", "Whole layers of Nb, by the substrate"], "slab": "The slab was cut from the bulk crystal, with 7 atomic layers, and Ta outermost on both sides. The lowest 3 are held at the bulk's places. Its cell has 7 atoms. θ-TaN has the structure of WC, and isn't the usual hexagonal phase, ε. Barrier films are mostly cubic or amorphous.", "method": "Plane-wave PAW DFT, with a dipole correction, a 16×16 k-mesh and 0.15 eV of Gaussian smearing, from which the energies are extrapolated to none. r²SCAN+rVV10 (cutoff 510 eV) chose the structures. PBEsol (510 eV), rev-vdW-DF2 (510 eV) and RPBE (510 eV) relaxed those again wherever they give a value, with no wider search. All are on r²SCAN+rVV10's lattice. In the DFT code each final energy had a search for lower electronic states with collinear spins, which doesn't try every magnetic order. There is no spin–orbit, zero-point or thermal term, and no vibrations were calculated. The free atom is in each method's lowest state, which needn't be the real atom's.", "search": "Each layer has one atom in the face's smallest cell. It was relaxed from several symmetric places on each of the lowest stacks so far. Each method then relaxed the best again from a shifted start with no symmetry, while the other places may be saddles. The face's smallest cell allows nothing with a longer period, such as a slightly denser or looser layer, a dislocation, a ripple, or an alloy or antiferromagnetic order within a layer, any of which could lie lower. The clean face is unreconstructed too, which favours wetting where the real one reconstructs.", "definitions": "A layer's energy is the best stack's with it less the best without it, for each atom, over the unstrained bulk metal. If the first is negative, a whole layer is lower than large islands on this bare surface, so the metal wets it in equilibrium. If it's positive, this pseudomorphic layer alone doesn't wet.", "known_errors": "This method missed our own mark against measurements. In r²SCAN+rVV10 the first layer's sign gave the observed growth in 29 of 35 pairs, and wrongly said 'wets' in 1 and 'does not wet' in 5, while guessing that metals alone are wetted gets 29. Most of the latter misses are cobalt's. Real growth needn't be in equilibrium, and no nitride or carbide was among those pairs. On twelve of their own faces, metals' layers, which should be zero, were within 0.04 eV of it (about 1% of their cohesive energies). The smallest cell can hold a layer that isn't stable. ", "doubts": ["Some of these results are doubtful; see the notes after them."], "layers'_energies_over_the_bulk_metal_eV": {"layer 1": {"r²SCAN+rVV10": -0.26, "PBEsol": -0.2, "rev-vdW-DF2": -0.21, "RPBE": -0.2}, "layer 2": {"r²SCAN+rVV10": 0.13, "PBEsol": 0.12, "rev-vdW-DF2": 0.13, "RPBE": 0.14}, "layer 3": {"r²SCAN+rVV10": 0.1, "PBEsol": 0.1, "rev-vdW-DF2": 0.1, "RPBE": 0.11}}, "agreement_on_the_sign": {"layer 1": "all 4 methods agree", "layer 2": "all 4 methods agree", "layer 3": "all 4 methods agree"}, "first_layer's_change_of_the_surface_energy_J_per_m2": {"r²SCAN+rVV10": -0.57, "PBEsol": -0.43, "rev-vdW-DF2": -0.45, "RPBE": -0.43}, "first_layer's_binding_against_free_atoms_eV": {"r²SCAN+rVV10": 7.02, "PBEsol": 7.9, "rev-vdW-DF2": 7.55, "RPBE": 6.59}, "free_atom's_unpaired_electrons": {"r²SCAN+rVV10": 5.0, "PBEsol": 5.0, "rev-vdW-DF2": 5.0, "RPBE": 5.0}, "bulk_metal_cohesive_energy_eV": {"r²SCAN+rVV10": 6.76, "PBEsol": 7.7, "rev-vdW-DF2": 7.34, "RPBE": 6.39}, "in_r²SCAN+rVV10": {"surface_cell_ang": [[2.537, -1.465], [0.0, 2.93]], "bulk_metal": "bcc, with a = 3.294 Å", "principal_strains_of_the_layers_percent": {"against its own bcc (110)": [8.9, -11.0], "against fcc (111) at the same volume per atom": [-0.2, -0.2]}, "clean_slab": {"work_function_eV": 5.23}, "with 1 layer": {"neighbours_beneath_from_the_first_layer_up": ["2 Ta at 2.80 Å"], "top_layer's_other_places_over_this_one_eV": {"3 Ta at 3.04 Å, and straight above N at a depth of 3.98 Å": 0.22, "1 Ta at 2.84 Å and 2 Ta at 3.10 Å": 0.25, "1 Ta at 2.73 Å, and straight above Ta at a depth of 2.73 Å": 1.29}, "bader_charges_from_the_first_layer_up_e": [0.0], "Hirshfeld_moments_from_the_first_layer_up_muB": [0.0], "top_layer's_d_band_centre_within_-10_to_8_eV_of_the_Fermi_level_eV": 0.91, "work_function_eV": 4.88, "atoms_ang": ["Ta 0.000 0.000 2.000", "N 0.846 1.465 3.440", "Ta 0.000 0.000 4.880", "N 0.846 1.465 6.323", "Ta -0.002 0.003 7.766", "N 0.844 1.468 9.186", "Ta 0.007 -0.012 10.655", "Nb 1.266 -2.193 13.045"]}, "with 2 layers": {"neighbours_beneath_from_the_first_layer_up": ["1 Ta at 2.84 Å and 1 Ta at 2.85 Å", "2 Nb at 2.76 Å, and straight above Ta at a depth of 4.77 Å"], "bader_charges_from_the_first_layer_up_e": [0.16, -0.08], "Hirshfeld_moments_from_the_first_layer_up_muB": [0.0, 0.0], "top_layer's_d_band_centre_within_-10_to_8_eV_of_the_Fermi_level_eV": 0.89, "work_function_eV": 4.71, "atoms_ang": ["Ta 0.000 0.000 2.000", "N 0.846 1.465 3.440", "Ta 0.000 0.000 4.880", "N 0.846 1.464 6.322", "Ta 0.000 0.001 7.767", "N 0.845 1.466 9.183", "Ta 0.004 -0.005 10.653", "Nb 1.278 -2.216 13.091", "Nb 2.542 -4.401 15.427"]}, "with 3 layers": {"neighbours_beneath_from_the_first_layer_up": ["2 Ta at 2.85 Å", "1 Nb at 2.81 Å and 1 Nb at 2.82 Å, and straight above Ta at a depth of 4.85 Å", "2 Nb at 2.75 Å, and straight above Nb at a depth of 4.73 Å"], "bader_charges_from_the_first_layer_up_e": [0.08, 0.05, -0.07], "Hirshfeld_moments_from_the_first_layer_up_muB": [0.0, 0.0, 0.0], "top_layer's_d_band_centre_within_-10_to_8_eV_of_the_Fermi_level_eV": 0.92, "work_function_eV": 4.74, "atoms_ang": ["Ta 0.000 0.000 2.000", "N 0.846 1.465 3.440", "Ta 0.000 0.000 4.880", "N 0.846 1.465 6.321", "Ta 0.000 0.001 7.767", "N 0.845 1.467 9.182", "Ta 0.004 -0.006 10.652", "Nb 1.287 -2.225 13.098", "Nb 2.553 -4.413 15.502", "Nb 3.823 -6.612 17.826"]}}, "notes_on_the_results": {"doubts": ["The program questioned the state or energy of the free atom in PBEsol (fractionally_occupied_shell) and the free atom in rev-vdW-DF2 (fractionally_occupied_shell).", "The clean slab is magnetic in r²SCAN+rVV10, which may be an artefact, and the energies there include whatever of that magnetism the metal quenches."]}, "run_times": ["r²SCAN+rVV10 relaxation of a clean slab (7 atoms): 147 s on 16 vCPUs (AMD EPYC).", "r²SCAN+rVV10 relaxation of whole layers, with the search for lower states, in the DFT code, 39 runs (8 to 10 atoms): 201 to 3,650 s each on 8 vCPUs (AMD EPYC, Intel Xeon).", "r²SCAN+rVV10 relaxation of whole layers from a shifted start, with no symmetry, in the DFT code, 3 runs (8 to 10 atoms): 196 to 313 s each on 8 vCPUs (AMD EPYC).", "PBEsol relaxation of a clean slab (7 atoms): 6 s on 16 vCPUs (AMD EPYC).", "PBEsol relaxation of whole layers, with the search for lower states, in the DFT code, 3 runs (8 to 10 atoms): 144 to 181 s each on 8 vCPUs (AMD EPYC).", "PBEsol relaxation of whole layers from a shifted start, with no symmetry, in the DFT code, 3 runs (8 to 10 atoms): 41 to 66 s each on 8 vCPUs (AMD EPYC).", "rev-vdW-DF2 relaxation of a clean slab (7 atoms): 6 s on 16 vCPUs (AMD EPYC).", "rev-vdW-DF2 relaxation of whole layers, with the search for lower states, in the DFT code, 3 runs (8 to 10 atoms): 154 to 258 s each on 8 vCPUs (AMD EPYC).", "rev-vdW-DF2 relaxation of whole layers from a shifted start, with no symmetry, in the DFT code, 3 runs (8 to 10 atoms): 52 to 69 s each on 8 vCPUs (AMD EPYC).", "RPBE relaxation of a clean slab (7 atoms): 6 s on 16 vCPUs (AMD EPYC).", "RPBE relaxation of whole layers, with the search for lower states, in the DFT code, 3 runs (8 to 10 atoms): 177 to 342 s each on 8 vCPUs (AMD EPYC).", "RPBE relaxation of whole layers from a shifted start, with no symmetry, in the DFT code, 3 runs (8 to 10 atoms): 68 to 81 s each on 8 vCPUs (AMD EPYC, Intel Xeon).", "r²SCAN+rVV10 single point of a clean slab, with the search for lower states, in the DFT code (7 atoms): 146 s on 16 vCPUs (AMD EPYC).", "r²SCAN+rVV10 states of a free atom in the DFT code (1 atoms): 89 s on 8 vCPUs (AMD EPYC).", "r²SCAN+rVV10 relaxation of a bulk metal in the DFT code (1 atoms): 17 s on 8 vCPUs (AMD EPYC).", "PBEsol single point of a clean slab, with the search for lower states, in the DFT code (7 atoms): 39 s on 16 vCPUs (AMD EPYC).", "PBEsol states of a free atom in the DFT code (1 atoms): 17 s on 8 vCPUs (AMD EPYC).", "PBEsol relaxation of a bulk metal in the DFT code (1 atoms): 14 s on 8 vCPUs (AMD EPYC).", "rev-vdW-DF2 single point of a clean slab, with the search for lower states, in the DFT code (7 atoms): 39 s on 16 vCPUs (AMD EPYC).", "rev-vdW-DF2 states of a free atom in the DFT code (1 atoms): 48 s on 8 vCPUs (AMD EPYC).", "rev-vdW-DF2 relaxation of a bulk metal in the DFT code (1 atoms): 13 s on 8 vCPUs (AMD EPYC).", "RPBE single point of a clean slab, with the search for lower states, in the DFT code (7 atoms): 40 s on 16 vCPUs (AMD EPYC).", "RPBE states of a free atom in the DFT code (1 atoms): 28 s on 8 vCPUs (AMD EPYC).", "RPBE relaxation of a bulk metal in the DFT code (1 atoms): 11 s on 8 vCPUs (AMD EPYC)."]}